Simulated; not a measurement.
{"series": "Adsorption of B2H6 on hydroxylated (0001) faces of semiconductors", "what_changes": "the compound", "about": "These values are gathered from the members' own records, and the series may have further members that aren't given here. A pair of members is compared in the methods that have both. The methods disagree on it if two put it in opposite orders, each by more than any stated margin, and it's otherwise too close to tell if one is within that margin. Signs are counted likewise. A percentage is null where the mean size is within the margin. Agreement between methods doesn't show that they're right.", "quantities": [{"quantity": "adsorption energy, in eV", "methods_and_checks": ["Plane-wave PAW DFT, with one adsorbate in a periodic slab's cell. A learned potential proposed the poses, r²SCAN+rVV10 relaxed the best, and the other functionals took its lowest structure, which they relaxed again on metals and left as it was elsewhere, so another form may be lower in them. Each value is for the lowest structure found in which the adsorbate stays whole, counted from the clean slab and the free adsorbate, and is negative for binding. A member that reacted in every start, or in effect in its lowest structure, is missing. Reactions weren't searched for and no barrier was calculated, so a member with no remark on a lower product may be only metastable too. Members can also differ in their cell, as each one's coverage shows, and unlike surfaces in their slab's thickness and in how fully they're ended."], "members": [{"member": "4H-SiC(0001), with one OH on each top Si atom", "note": "1.0 per nm²; no bond to the surface; its class is unchecked against measurements", "r²SCAN+rVV10": -0.26, "rev-vdW-DF2": -0.24, "RPBE-D3": -0.26, "HSE06-D3": -0.26, "ωB97M-V": -0.28}, {"member": "GaN(0001), with OH on three in four of the top Ga atoms and H₂O on the rest", "note": "1.0 per nm²; no bond to the surface; counted from a metastable form of the clean slab; the search also met a lower product of a reaction, at -0.83 eV in r²SCAN+rVV10; its class is unchecked against measurements", "r²SCAN+rVV10": -0.31, "rev-vdW-DF2": -0.28, "RPBE-D3": -0.28, "HSE06-D3": -0.32, "ωB97M-V": -0.32}, {"member": "hydroxylated wurtzite ZnO(0001), with 5.6 bridging OH per nm²", "note": "0.9 per nm²; no bond to the surface; the search also met a lower product of a reaction, at -1.63 eV in r²SCAN+rVV10; its class is unchecked against measurements", "r²SCAN+rVV10": -0.41, "rev-vdW-DF2": -0.3, "RPBE-D3": -0.46, "HSE06-D3": -0.4, "ωB97M-V": -0.41}], "agreement": {"margin": 0.05, "all methods": {"on_each_member's_sign": {"agree": 3, "disagree": 0}, "on_each_pair's_order": {"agree": 1, "disagree": 0, "too_close_to_tell": 2}}, "rev-vdW-DF2 against r²SCAN+rVV10": {"on_each_member's_sign": {"agree": 3, "disagree": 0}, "on_each_pair's_order": {"agree": 1, "disagree": 0, "too_close_to_tell": 2}, "mean_difference": 0.0533, "mean_absolute_difference_as_percent_of_the_mean_size": 16.3, "mean_absolute_difference_in_changes_between_members_as_percent_of_their_mean_size": 60.0}, "RPBE-D3 against r²SCAN+rVV10": {"on_each_member's_sign": {"agree": 3, "disagree": 0}, "on_each_pair's_order": {"agree": 2, "disagree": 0, "too_close_to_tell": 1}, "mean_difference": -0.00667, "mean_absolute_difference_as_percent_of_the_mean_size": 8.2, "mean_absolute_difference_in_changes_between_members_as_percent_of_their_mean_size": 53.3}, "HSE06-D3 against r²SCAN+rVV10": {"on_each_member's_sign": {"agree": 3, "disagree": 0}, "on_each_pair's_order": {"agree": 2, "disagree": 0, "too_close_to_tell": 1}, "mean_difference": 0.0, "mean_absolute_difference_as_percent_of_the_mean_size": 2.0, "mean_absolute_difference_in_changes_between_members_as_percent_of_their_mean_size": 13.3}, "ωB97M-V against r²SCAN+rVV10": {"on_each_member's_sign": {"agree": 3, "disagree": 0}, "on_each_pair's_order": {"agree": 2, "disagree": 0, "too_close_to_tell": 1}, "mean_difference": -0.01, "mean_absolute_difference_as_percent_of_the_mean_size": 3.1, "mean_absolute_difference_in_changes_between_members_as_percent_of_their_mean_size": 13.3}}}]}